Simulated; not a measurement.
{"property": "local vibrational modes of a defect", "host": "Hf₀.₅Zr₀.₅O₂ in hafnia's polar orthorhombic form, with Hf and Zr in alternate (001) planes", "formula": "HfZrO4", "defect": "Al on a site of Zr paired with C on a site of O", "symbol": "Al_Zr–C_O", "charge": "+3", "space_group_of_the_host": "Pc", "series": ["Local modes of C on a site of O paired with another defect, in Hf₀.₅Zr₀.₅O₂ in hafnia's polar orthorhombic form, with Hf and Zr in alternate (001) planes", "Local modes of Al_Zr–C_O in Hf₀.₅Zr₀.₅O₂ in hafnia's polar orthorhombic form, with Hf and Zr in alternate (001) planes, by charge", "Local modes of Al_Zr–C_O(+3) across hosts"], "method": "Every value is calculated by DFT, and not measured, in the plane-wave PAW program VASP 6.6.1, and is in the meta-GGA r²SCAN unless it's under another method's name. The cell has 96 sites, on the lattice of r²SCAN in our DFT code, with one mean-value k-point, a cutoff of 500 eV and the PAW files Al, C_GW_new, Hf_sv_GW, O_GW_new and Zr_sv_GW. Its charge has a uniform background, and its forces no correction for that. Each run began with a rough one in PBEsol, from neutral atoms, whose mismatch in charge can set off a BRMIX warning there. The form and spin that it starts from were the lowest at this charge in HSE06, in a search of many sites, shapes and spins in our DFT code, on an earlier build, in which this charge is stable for some Fermi levels. That leaves out states whose carrier spreads into the host's bands. Such a search misses a lower form in about 4% of cases. r²SCAN relaxed that start, and moved each light atom (C#2 and Al#1) by ±0.02 Å along three axes. The other force constants began as the perfect supercell's in r²SCAN, with guessed springs for new bonds. Those that a local mode needs were then calculated, by further moves along it, until at least 95% of it lay along calculated moves. That analysis is by our own code. To compare methods, the screened hybrid HSE06 and the GGAs PBEsol and RPBE were each set to relax the defect in that cell, and to move it there along the highest of those modes, up to three (only the highest of a degenerate set), allowing for a small change in their shape. All keep that one lattice. Each method's own would change its values. There is no dispersion term, spin–orbit coupling, temperature or zero-point expansion of the lattice.", "lab_check": "For modes of heavier atoms, r²SCAN passed a check against 45 measured lines in semiconductors, with none in an oxide. It found no mode for one. Its harmonic values of the rest were 2.0% off on average and 9% at worst, and its changes between defects in one host were 8% off, with the right sign in 269 of the 270 that were over 3%. HSE06 was about 2% off, and PBEsol and RPBE 3 to 4% too low. Over both H and heavier atoms, 45 isotope shifts were 4.6% off. Most of the measured lines were read in abstracts, reviews and tables, and no mode in a gap of the host's bands was among them.", "known_error": "In 95 defects in oxides, nitrides and other crystals with wide gaps, a cell of about twice this size changed local modes by 0.5% on average and 2.6% at most, but for one that relaxed otherwise. A 2×2×2 k-mesh changed those of about 120 defects by 0.2% on average and 3% at most. Harder PAW files at 950 eV changed 115 defects' modes by 0.5% on average and 7% at most. Moving every atom changed three defects' by at most 0.2%. A mode near a band's edge can count as local in one cell and not in another, and one can be missed if it's weakly localised, above all in a gap, or if it lies mostly on a displaced neighbour. Under 1,000 cm⁻¹ HSE06's values, which come from its forces, are now and then rough. ", "definitions": "A local mode here lies outside the perfect crystal's phonon bands (over 1% above their top, or in a gap and 2.5% clear of them), and has at least 30% of its kinetic energy on the light atoms and their neighbours. The defect's other atoms may have modes of their own, which are given apart, and only where they were calculated and lie over 2% above the bands. The point group is that of the atoms within about 3 Å of the defect, to 0.05 Å. Modes that it makes degenerate are given as one, at their mean, since the cell's shape and its k-points can split them, and can lower the point group too. Wavenumbers are harmonic unless they're called anharmonic, and are for each element's commonest isotope. Whether a mode shows in infrared absorption or Raman scattering isn't calculated. A light atom's force constants and own wavenumbers are with every other atom held, along its three principal axes, and aren't lines of a spectrum. Its quartiles are those of the wavenumbers among which its kinetic energy along that axis is shared once all atoms move. Inside the host's bands these are rough, since they rest mostly on the perfect crystal's force constants, and are no sharp lines. A small v is a vacancy.", "structure_in_r²SCAN": {"shape": "One Al lies between the sites, with 5 O at 1.80 to 2.28 Å, 1 C at 1.97 Å, 1 Hf at 2.89 Å and 1 Zr at 2.91 Å. One C lies between the sites, with 2 O at 1.29 to 1.31 Å and 1 Al at 1.97 Å. A 3-fold site of O is empty, 2.85 Å from the Al and 2.03 Å from the C. A 7-fold site of Zr is empty, 1.02 Å from the Al and 1.03 Å from the C. The two empty sites are 2.03 Å apart. Those two atoms are 1.97 Å apart.", "point_group": "C1", "atoms_Å": {"Al#1": "0.000 0.000 0.000", "C#2": "-0.841 -1.747 0.335", "O#3": "-1.823 -2.084 -0.433", "O#4": "-0.875 -2.203 1.561", "O#5": "1.203 0.077 1.343", "O#6": "-1.280 0.446 -1.240", "O#7": "1.399 0.044 -1.213", "O#8": "-1.372 0.426 1.310", "Hf#9": "0.146 1.377 -2.538", "Zr#10": "2.545 1.405 0.111"}, "largest_force_left_eV/Å": 0.009}, "electrons_in_r²SCAN": {"net_spin_μB": 0, "least_gap_within_one_spin_at_the_k_point_eV": 3.53, "energies_of_other_net_spins_above_it_unrelaxed_eV": {"2 μB": 2.88}}, "top_of_the_host's_phonon_bands_in_r²SCAN": "784 cm⁻¹, from the force constants of a perfect cell of 144 sites. Those lack the long-range field of the longest longitudinal optical waves, which may lie higher, or in a gap. Without that field a gap among the optical bands can also close, and a mode in it then isn't listed.", "local_modes": [{"r²SCAN_wavenumber_cm⁻¹": 1360, "degeneracy": 1, "lies": "73% above the host's phonon bands", "shares_of_its_kinetic_energy": {"C#2": 0.61, "O#3": 0.28, "O#4": 0.1}, "moves_for_a_longest_of_1": {"Al#1": "-0.04 -0.08 0.02", "C#2": "0.80 0.60 -0.07", "O#3": "-0.47 -0.22 -0.26", "O#4": "-0.07 -0.16 0.29"}, "changes_of_bonds_with_those_moves": {"C#2–O#3": 1.3, "C#2–O#4": 0.62, "Al#1–C#2": -0.97}, "isotopes_in_r²SCAN": [{"change": "¹³C in place of ¹²C at C#2", "wavenumber_cm⁻¹": 1328, "shift_cm⁻¹": -32.3}, {"change": "¹⁸O in place of ¹⁶O at O#3", "wavenumber_cm⁻¹": 1340, "shift_cm⁻¹": -19.7}], "by_method_cm⁻¹": {"r²SCAN": 1360, "HSE06": 1415, "PBEsol": 1334, "RPBE": 1334}, "methods'_range_as_%_of_their_mean": 6.0}, {"r²SCAN_wavenumber_cm⁻¹": 1258, "degeneracy": 1, "lies": "61% above the host's phonon bands", "motion": "C#2 moves to and fro between O#3 and O#4, lengthening one distance as it shortens the other: an asymmetric stretch.", "shares_of_its_kinetic_energy": {"C#2": 0.67, "O#4": 0.23, "O#3": 0.09}, "moves_for_a_longest_of_1": {"C#2": "-0.25 0.21 -0.95", "O#3": "0.21 0.06 0.22", "O#4": "-0.01 -0.22 0.46"}, "changes_of_bonds_with_those_moves": {"C#2–O#3": -1.0, "C#2–O#4": 1.46, "Al#1–C#2": -0.28}, "isotopes_in_r²SCAN": [{"change": "¹³C in place of ¹²C at C#2", "wavenumber_cm⁻¹": 1226, "shift_cm⁻¹": -32.8}, {"change": "¹⁸O in place of ¹⁶O at O#4", "wavenumber_cm⁻¹": 1241, "shift_cm⁻¹": -17.0}], "by_method_cm⁻¹": {"r²SCAN": 1258, "HSE06": 1332, "PBEsol": 1261, "RPBE": 1240}, "methods'_range_as_%_of_their_mean": 7.2}, {"r²SCAN_wavenumber_cm⁻¹": 807, "degeneracy": 1, "lies": "3% above the host's phonon bands, but so near them that the longest longitudinal optical waves, which the cell lacks, may reach it", "shares_of_its_kinetic_energy": {"O#4": 0.37, "O#3": 0.35, "C#2": 0.17, "Al#1": 0.05}, "moves_for_a_longest_of_1": {"Al#1": "0.18 0.21 -0.01", "C#2": "-0.39 -0.64 0.18", "O#3": "-0.29 0.19 -0.91", "O#4": "0.52 -0.15 0.84", "O#5": "-0.05 -0.04 -0.05", "O#6": "-0.09 -0.03 -0.07"}, "changes_of_bonds_with_those_moves": {"C#2–O#3": 0.35, "C#2–O#4": 0.43, "Al#1–C#2": 1.03, "Al#1–O#5": -0.19, "Al#1–O#6": 0.17, "Al#1–O#7": -0.17, "Al#1–O#8": 0.12, "Al#1–Hf#9": -0.12, "Al#1–Zr#10": -0.27}, "isotopes_in_r²SCAN": [{"change": "¹³C in place of ¹²C at C#2", "wavenumber_cm⁻¹": 802, "shift_cm⁻¹": -5.5}], "by_method_cm⁻¹": {"r²SCAN": 807, "HSE06": 823, "PBEsol": 784, "RPBE": 789}, "methods'_range_as_%_of_their_mean": 5.0}], "light_atoms_in_r²SCAN": [{"atom": "C#2", "neighbours_Å": {"O#3": 1.292, "O#4": 1.308, "Al#1": 1.968}, "principal_axes": [{"axis": "0.76 0.63 -0.16", "force_constant_eV/Å²": 56.1, "own_wavenumber_cm⁻¹": 1128, "quartiles_cm⁻¹": [810, 1360, 1360]}, {"axis": "-0.32 0.16 -0.93", "force_constant_eV/Å²": 48.5, "own_wavenumber_cm⁻¹": 1048, "quartiles_cm⁻¹": [430, 1260, 1260]}, {"axis": "0.57 -0.76 -0.32", "force_constant_eV/Å²": 11.9, "own_wavenumber_cm⁻¹": 519, "quartiles_cm⁻¹": [440, 560, 580]}]}, {"atom": "Al#1", "neighbours_Å": {"O#5": 1.804, "O#6": 1.838, "O#7": 1.852, "O#8": 1.945, "C#2": 1.968, "Hf#9": 2.892, "Zr#10": 2.909}, "principal_axes": [{"axis": "0.79 0.19 0.59", "force_constant_eV/Å²": 30.3, "own_wavenumber_cm⁻¹": 552, "quartiles_cm⁻¹": [390, 530, 660]}, {"axis": "-0.44 -0.50 0.74", "force_constant_eV/Å²": 24.3, "own_wavenumber_cm⁻¹": 495, "quartiles_cm⁻¹": [380, 450, 560]}, {"axis": "0.44 -0.84 -0.31", "force_constant_eV/Å²": 13.8, "own_wavenumber_cm⁻¹": 373, "quartiles_cm⁻¹": [210, 330, 430]}]}], "bonds_by_method_Å": {"mean from C#2 to O#3 and O#4": {"r²SCAN": 1.3, "HSE06": 1.29, "PBEsol": 1.303, "RPBE": 1.308}, "mean from Al#1 to O#5, O#6 and O#7": {"r²SCAN": 1.831, "HSE06": 1.831, "PBEsol": 1.843, "RPBE": 1.84}}, "host_crystal": {"primitive_cell_Å": ["0.0000 5.0511 0.0000", "-0.0077 0.0000 5.0781", "5.2654 0.0000 -0.0080"], "supercell_matrices": {"96 sites": [[0, 0, 2], [1, 2, 0], [-2, 0, 1]]}}, "run_times": ["r²SCAN relaxation, force constants and local modes, in VASP, in the small cell (96 atoms): 9,931 s on 16 vCPUs (AMD EPYC).", "HSE06 relaxation and displacements, in VASP, in the small cell (96 atoms): 14,445 s on 32 vCPUs (Intel Xeon).", "PBEsol relaxation and displacements, in VASP, in the small cell (96 atoms): 2,049 s on 16 vCPUs (AMD EPYC).", "RPBE relaxation and displacements, in VASP, in the small cell (96 atoms): 1,615 s on 16 vCPUs (Intel Xeon).", "r²SCAN single point at another spin, in VASP, in the small cell (96 atoms): 367 s on 16 vCPUs (AMD EPYC)."]}